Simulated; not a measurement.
{"material": "amorphous Sb₁₅Se₇₄.₈S₁₀.₂", "family": "chalcogenide glasses", "design": {"Ge": 0, "As": 0, "Sb": 15, "Si": 0, "Ga": 0, "chalcogens": {"Se": 88, "S": 12}}, "nominal_atomic_percent": {"Sb": 15, "Se": 74.8, "S": 10.2}, "method": "One small cell of this glass. Two learned potentials were used, both NEPs fitted to r²SCAN-D3. The second is the first, fitted further with 1,739 structures of Sb with S, Se or Te. The second quenched this cell from the melt, at the density of its own larger glasses. The first's quench, which is also among the runs, only gave the glass's own record its density. r²SCAN-D3 in the DFT code relaxed the atoms without spin, with the volume held, and HSE06 was run on the result. A gap lies between a cell's highest filled and lowest empty levels at Γ. The gap without tail states leaves about four orbitals per hundred atoms out of each band. The formation energy is from the elements' crystals, with no correction. The quench is many orders of magnitude faster than any real melt's, and the glass has no hydrogen or pores, so a deposited film may be denser or lighter. This composition may crystallise or unmix when it is really melted. The potentials' structures are approximate, which can leave the gaps a little too narrow, and the second's haven't been compared with measurements. No glass with Sb and without Ge was compared with measurements.", "check_against_measurements": "None of these values has been checked against measurements.", "atoms_in_the_cell": {"S": 8, "Sb": 12, "Se": 60}, "shows_crystalline_order": false, "formation_energy_ev_per_atom": -0.008, "r2scan_gap_ev": null, "r2scan_gap_without_tail_states_ev": 1.61, "hse06_gap_ev": null, "hse06_gap_without_tail_states_ev": 2.157, "relaxation": {"converged": true, "largest_force_left_ev_per_angstrom": 0.038}, "structure_from_the_learned_potential": {"cubic_cell_side_angstrom": 13.608, "positions_angstrom": {"S": [[10.144, 0.545, 3.162], [1.865, 10.253, 2.416], [6.711, 9.609, 9.511], [11.406, 3.512, 4.714], [2.442, 13.489, 13.193], [2.472, 1.081, 1.23], [12.791, 9.668, 4.61], [1.24, 0.758, 11.817]], "Sb": [[5.698, 2.33, 4.387], [7.778, 2.802, 8.17], [6.601, 11.851, 8.396], [4.999, 9.558, 11.259], [8.831, 9.842, 12.662], [8.703, 2.876, 1.612], [1.75, 12.359, 5.255], [10.914, 12.757, 0.397], [13.024, 9.815, 2.115], [9.24, 0.257, 5.499], [12.373, 1.464, 3.673], [2.701, 1.695, 7.162]], "Se": [[8.435, 8.174, 7.349], [9.634, 10.728, 1.355], [11.786, 6.628, 7.55], [7.788, 11.495, 4.896], [5.82, 1.14, 13.503], [3.844, 8.079, 6.969], [12.519, 2.66, 1.325], [2.751, 8.27, 2.247], [10.323, 7.422, 3.111], [2.491, 1.178, 4.596], [6.295, 2.42, 10.318], [10.657, 8.62, 7.988], [10.63, 2.489, 6.498], [8.286, 5.639, 12.584], [5.338, 4.542, 10.509], [0.679, 9.485, 8.147], [1.722, 8.592, 6.199], [3.343, 5.742, 13.481], [4.844, 11.143, 0.912], [1.48, 8.17, 9.874], [13.116, 12.376, 1.754], [5.706, 12.372, 4.303], [2.661, 2.128, 10.704], [9.345, 0.759, 8.783], [12.573, 4.893, 2.012], [7.12, 6.064, 10.561], [0.485, 3.092, 7.326], [10.467, 4.283, 9.937], [7.258, 0.627, 1.66], [7.94, 3.549, 4.124], [7.08, 8.232, 0.283], [4.206, 11.38, 5.808], [1.21, 5.161, 6.576], [2.528, 7.936, 13.506], [12.59, 9.539, 12.326], [8.133, 12.948, 10.234], [6.277, 9.609, 2.002], [11.348, 12.402, 6.104], [4.58, 12.981, 9.625], [6.858, 4.418, 0.37], [3.272, 11.083, 10.0], [6.23, 1.224, 6.751], [11.676, 11.597, 11.692], [3.729, 5.38, 3.939], [1.355, 4.555, 13.063], [4.767, 4.383, 5.78], [6.079, 11.617, 12.589], [10.766, 8.048, 12.372], [8.455, 6.281, 5.969], [4.2, 2.511, 0.931], [8.095, 7.3, 3.884], [12.165, 5.874, 9.756], [11.231, 3.16, 11.887], [1.282, 13.192, 7.652], [3.423, 7.103, 9.062], [10.759, 10.485, 4.867], [10.426, 5.707, 1.476], [1.478, 4.151, 10.755], [9.396, 1.88, 12.461], [1.451, 4.848, 4.242]]}}, "structure_relaxed_by_dft": {"cubic_cell_side_angstrom": 13.608, "positions_angstrom": {"S": [[10.358, 0.385, 3.242], [1.717, 9.841, 2.658], [6.768, 9.736, 10.177], [11.058, 3.6, 4.836], [2.387, 13.288, 12.841], [2.551, 0.816, 0.919], [12.681, 10.58, 4.951], [1.045, 0.461, 11.505]], "Sb": [[5.526, 2.294, 4.418], [7.477, 2.864, 8.007], [6.527, 11.772, 8.791], [4.767, 9.364, 11.618], [8.504, 10.851, 12.531], [8.892, 2.777, 1.5], [1.897, 12.568, 5.028], [11.935, 12.739, 13.401], [12.9, 10.405, 2.463], [8.975, 0.532, 5.233], [12.367, 1.663, 3.919], [2.565, 1.791, 7.144]], "Se": [[9.164, 7.632, 7.875], [10.057, 11.487, 0.985], [12.583, 6.832, 9.312], [7.615, 12.075, 3.94], [5.852, 1.236, 13.178], [4.473, 9.116, 6.946], [12.701, 2.772, 1.557], [1.451, 7.809, 1.886], [10.324, 7.509, 3.297], [2.386, 1.448, 4.505], [6.004, 2.48, 10.119], [11.369, 8.163, 7.593], [10.709, 2.266, 6.528], [7.973, 4.658, 12.15], [4.826, 4.456, 10.19], [1.063, 8.976, 7.993], [2.299, 8.881, 6.034], [2.976, 6.02, 12.817], [5.049, 9.356, 1.561], [2.377, 7.549, 9.478], [13.393, 12.947, 1.972], [5.483, 12.773, 3.575], [2.331, 1.922, 10.355], [9.167, 1.056, 8.868], [12.776, 5.065, 2.032], [6.594, 6.01, 10.957], [0.297, 3.099, 7.19], [10.46, 4.055, 9.957], [7.337, 0.614, 1.249], [7.908, 3.174, 4.208], [8.087, 8.396, 13.387], [4.411, 11.956, 5.548], [0.81, 5.317, 6.607], [1.829, 8.032, 13.115], [11.776, 9.04, 12.464], [7.936, 13.343, 10.367], [7.361, 9.043, 1.901], [10.037, 12.194, 6.788], [4.525, 12.734, 10.124], [7.103, 4.563, 0.785], [3.203, 10.805, 10.142], [6.211, 0.99, 6.664], [13.476, 10.633, 12.747], [3.833, 5.679, 4.44], [1.12, 4.557, 12.613], [4.681, 4.222, 6.047], [5.037, 11.087, 13.588], [10.394, 10.077, 10.893], [8.732, 5.87, 6.336], [4.095, 2.426, 0.501], [8.275, 6.987, 4.335], [10.927, 6.231, 10.78], [11.411, 2.706, 11.628], [1.316, 13.119, 7.478], [4.226, 7.077, 8.116], [10.475, 10.477, 5.267], [10.781, 6.181, 1.407], [1.016, 3.887, 10.389], [9.581, 1.677, 12.675], [1.507, 5.194, 4.375]]}}, "notes_on_the_results": {"why_null": "Values of r2scan_gap_ev and hse06_gap_ev that aren't known to be sound are left out."}, "run_times": ["the first learned potential's quench at 0.5 K/ps in LAMMPS, 4 melts to a run, 4 runs (400 to 401 atoms): 6,105 to 6,293 s each on 4 vCPUs (AMD EPYC).", "the second learned potential's quench at 0.5 K/ps in LAMMPS, 16 melts to a run: 7,442 s on 16 vCPUs (AMD EPYC).", "the second learned potential's quench of small cells in LAMMPS, 6 cells to a run: 96 s on 8 vCPUs (Intel Xeon).", "r²SCAN-D3 relaxation of the atoms in the DFT code, 6 cells to a run: 674 s on 16 vCPUs (Intel Xeon).", "HSE06 single point, 6 cells to a run: 321 s on 16 vCPUs (Intel Xeon).", "r²SCAN-D3 single point, 6 cells to a run: 325 s on 16 vCPUs (Intel Xeon)."]}